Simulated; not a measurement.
{"material": "amorphous Si₈₂Al₁₈ oxide", "family": "silicate, aluminate and oxynitride glasses", "design": {"Al": 18, "Mg": 0, "Sr": 0, "La": 0, "Y": 0, "Sc": 0, "Ta": 0, "Ti": 0, "nitrogen": 0}, "nominal_atomic_percent": {"Si": 28.18, "Al": 6.19, "O": 65.64}, "method": "One small cell of this glass, which a learned potential quenched from the melt. r²SCAN in the DFT code relaxed the atoms without spin, in a cell whose volume the potential had set, and HSE06 was run on the result. A gap lies between a cell's highest filled and lowest empty levels at Γ, so tail and defect states count. The formation energy is from the elements' crystals and O₂ and N₂ molecules, with no correction. The quench is many orders of magnitude faster than any real melt's, and the glass has no hydrogen or pores, so a deposited film may be denser or lighter. This composition may crystallise or unmix when it is really melted.", "check_against_measurements": "None of these values has been checked against measurements.", "atoms_in_the_cell": {"Al": 4, "O": 52, "Si": 23}, "shows_crystalline_order": false, "formation_energy_ev_per_atom": -2.927, "r2scan_gap_ev": 5.258, "hse06_gap_ev": 6.358, "relaxation": {"converged": true, "steps": 6, "energy_change_ev": -0.1, "largest_force_left_ev_per_angstrom": 0.03}, "structure_from_the_learned_potential": {"cubic_cell_side_angstrom": 10.568, "positions_angstrom": {"Al": [[3.146, 3.328, 10.107], [0.877, 1.195, 3.292], [2.506, 2.789, 7.555], [0.433, 4.061, 9.956]], "O": [[4.099, 5.138, 3.926], [6.21, 3.696, 2.759], [1.81, 5.772, 5.201], [10.225, 9.932, 6.705], [4.971, 10.124, 10.54], [0.139, 4.546, 6.824], [3.692, 0.405, 5.76], [1.571, 1.119, 7.218], [6.276, 5.872, 9.352], [1.62, 2.744, 3.264], [3.587, 10.526, 8.368], [6.988, 6.824, 7.098], [0.934, 8.466, 1.812], [5.569, 1.993, 6.537], [7.651, 3.82, 0.481], [4.106, 2.96, 8.443], [8.169, 4.351, 6.861], [3.942, 4.88, 10.245], [7.126, 5.693, 4.834], [1.98, 10.367, 3.181], [10.17, 1.408, 2.118], [10.411, 5.552, 10.416], [1.848, 5.323, 2.603], [8.478, 1.416, 10.543], [6.619, 8.489, 9.263], [8.297, 5.236, 2.549], [4.639, 2.351, 4.058], [0.197, 1.138, 4.869], [6.824, 2.733, 8.769], [8.533, 9.978, 1.847], [3.698, 3.539, 1.93], [0.453, 7.994, 9.849], [2.768, 7.615, 3.537], [5.685, 4.518, 6.946], [3.282, 1.615, 10.457], [0.172, 7.227, 6.665], [5.959, 5.702, 1.292], [10.477, 10.346, 0.098], [2.08, 9.082, 6.669], [8.163, 7.715, 3.352], [9.742, 5.866, 4.655], [8.94, 7.541, 0.872], [6.523, 8.513, 1.383], [8.735, 6.915, 8.951], [1.689, 3.55, 8.847], [9.654, 2.056, 7.027], [0.568, 8.616, 4.503], [9.406, 3.461, 9.074], [2.424, 9.647, 10.514], [1.545, 3.56, 0.655], [3.108, 2.973, 5.99], [4.568, 7.473, 10.554]], "Si": [[8.357, 6.17, 3.868], [5.666, 8.684, 0.024], [2.676, 5.996, 3.834], [4.666, 3.739, 3.221], [9.791, 6.985, 10.18], [9.485, 3.62, 7.364], [8.065, 8.43, 1.881], [8.01, 2.802, 9.88], [1.63, 8.801, 3.255], [7.162, 7.067, 8.689], [3.542, 0.121, 10.012], [2.785, 10.476, 6.996], [0.312, 5.845, 5.806], [5.098, 5.927, 10.496], [6.962, 5.356, 6.401], [0.049, 0.923, 6.399], [5.584, 3.087, 7.737], [9.396, 0.538, 1.042], [4.26, 1.933, 5.543], [2.08, 3.773, 2.169], [0.962, 9.125, 0.315], [0.576, 8.697, 6.123], [7.055, 4.607, 1.753]]}}, "structure_relaxed_by_dft": {"cubic_cell_side_angstrom": 10.568, "positions_angstrom": {"Al": [[3.167, 3.297, 10.137], [0.903, 1.203, 3.29], [2.527, 2.804, 7.557], [0.45, 4.078, 9.967]], "O": [[4.065, 5.119, 3.913], [6.209, 3.699, 2.783], [1.782, 5.788, 5.169], [10.241, 9.95, 6.718], [4.969, 10.105, 10.526], [0.124, 4.595, 6.833], [3.689, 0.425, 5.73], [1.606, 1.127, 7.227], [6.263, 5.853, 9.35], [1.625, 2.769, 3.276], [3.625, 10.512, 8.346], [7.033, 6.817, 7.11], [0.928, 8.46, 1.808], [5.57, 2.005, 6.523], [7.651, 3.827, 0.5], [4.12, 2.956, 8.453], [8.165, 4.327, 6.826], [3.926, 4.872, 10.23], [7.1, 5.699, 4.837], [1.984, 10.366, 3.16], [10.194, 1.407, 2.106], [10.4, 5.528, 10.531], [1.841, 5.329, 2.578], [8.506, 1.434, 10.546], [6.663, 8.45, 9.303], [8.283, 5.259, 2.555], [4.616, 2.35, 4.044], [0.246, 1.132, 4.882], [6.82, 2.751, 8.786], [8.533, 9.99, 1.851], [3.689, 3.537, 1.906], [0.434, 7.951, 9.858], [2.765, 7.617, 3.525], [5.689, 4.529, 6.96], [3.254, 1.574, 10.435], [0.172, 7.261, 6.667], [5.931, 5.688, 1.285], [10.474, 10.324, 0.103], [2.093, 9.098, 6.63], [8.156, 7.734, 3.362], [9.707, 5.898, 4.675], [8.903, 7.553, 0.869], [6.501, 8.512, 1.402], [8.751, 6.807, 8.972], [1.689, 3.559, 8.84], [9.702, 2.081, 7.035], [0.567, 8.621, 4.496], [9.399, 3.502, 9.077], [2.408, 9.608, 10.469], [1.546, 3.521, 0.654], [3.116, 2.992, 5.991], [4.567, 7.462, 10.538]], "Si": [[8.328, 6.195, 3.874], [5.666, 8.664, 0.03], [2.663, 6.005, 3.806], [4.653, 3.731, 3.204], [9.778, 6.954, 10.219], [9.487, 3.643, 7.359], [8.04, 8.452, 1.892], [8.009, 2.814, 9.892], [1.63, 8.806, 3.244], [7.179, 7.032, 8.71], [3.538, 0.082, 9.991], [2.816, 10.478, 6.978], [0.302, 5.886, 5.8], [5.078, 5.918, 10.481], [6.963, 5.362, 6.408], [0.086, 0.93, 6.407], [5.589, 3.085, 7.731], [9.413, 0.53, 1.049], [4.256, 1.947, 5.535], [2.07, 3.777, 2.167], [0.949, 9.099, 0.308], [0.584, 8.724, 6.111], [7.038, 4.624, 1.764]]}}, "run_times": ["a learned potential's quench at 7 K/ps in LAMMPS, 4 melts to a run, 4 runs (399 to 401 atoms): 4,444 to 4,492 s each on 4 vCPUs (AMD EPYC).", "a learned potential's quench of 6 small cells in LAMMPS (79 atoms): 210 s on 4 vCPUs (AMD EPYC).", "r²SCAN relaxation, 6 runs (79 to 81 atoms): 14 to 85 s each on 16 vCPUs (AMD EPYC, Intel Xeon).", "r²SCAN single point, 6 runs (79 to 81 atoms): 8 to 16 s each on 16 vCPUs (AMD EPYC).", "HSE06 single point, 6 runs (79 to 81 atoms): 15 to 22 s each on 16 vCPUs (AMD EPYC, Intel Xeon)."]}